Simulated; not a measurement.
{"material": "P-6m2 MoP(10-10) on P4₂/mnm MgSb₂O₆(100)", "family": "metals on semiconductors and insulators", "design": {"substrate": "MgSb2O6", "film": "MoP", "fit": 1}, "method": "One abrupt interface between two stoichiometric slabs in vacuum, at 0 K, with the film strained to the substrate. Indices are on the axes of each space group's standard setting. Each crystal was relaxed beforehand in r²SCAN+rVV10 in VASP. The learned potential PET-MAD ranked its faces and endings, and with D3 chose the arrangement, and but for magnetic metals and some other magnets set the film's thinning and inner displacements and each slab's far face, which DFT holds as they are. r²SCAN+rVV10 in our DFT code (PAW, 480 eV, dipole correction) relaxed up to 6 Å on each side of the interface, and the same atoms of each slab alone, for up to three pairs of endings. The values are those of the pair with the highest work of separation less the cost of its two cuts, which is the potential's less what the bare slabs gain in DFT. Band edges are those of the unstrained bulk crystals in HSE06, plus any spin–orbit shift from r²SCAN in VASP, lined up by the atoms' potentials in each slab's middle, and followed to the interface along any field there.", "check_against_measurements": {"summary": "The barriers were compared with published measurements on 249 pairs, whatever face was measured and with a pair's two barriers related by its measured gap, and were 0.45 eV off for electrons and 0.53 for holes (root mean square), with the largest misses on wide gaps. Their differences between two substrates under one metal beat predicting none, though for electrons only narrowly without the gaps of over 5 eV, but those between two metals on one substrate didn't: they were 0.44 eV off against 0.38, though 70% of those measured at 0.2 eV or more had the right sign. The works were compared with those of 62 pairs, mostly from liquid drops on ceramics or glass and then raised by 28% (the median by which the solid metals' calculated surface energies exceed their liquids' measured surface tensions), and were 0.76 J/m² too high on average, most of all on nitrides, SiC and diamond, and their differences were worse than predicting none (1.04 against 0.54 J/m²). The dipole is unchecked. Where two metals' barriers were calculated to differ by 0.65 eV or more, the measured difference was typically a third of that, so a ranking of metals is the calculation's, and may not hold in real contacts. The 25 electron barriers that were calculated at 0.6 eV or less, with 1.5 eV or more for holes, were 0.5 eV too low on average. About a fifth of the library was added after this comparison: most of its magnets, ordered alloys and semimetals, every crystal of over 24 atoms, and those with Pr, Nd or a noble gas. Eleven electron barriers with those metals, seven of them Cr's, were then 0.77 eV off, or 0.43 without Cr on BN, which was 2.2 eV too low. Three more were stopped unfinished.", "properties": {"electron barrier": {"bar": "missed, with an error in a change of substrate of 0.63 eV, against a bar of 0.40 and 1.31 for predicting no change", "least_change_taken_as_resolved": "0.65 eV"}, "hole barrier": {"bar": "missed, with an error in a change of substrate of 0.80 eV, against a bar of 0.40 and 1.71 for predicting no change", "least_change_taken_as_resolved": "0.8 eV"}}, "failed": {"a barrier's change between two metals on one substrate": "an error of 0.44 eV, against a bar of 0.40 and 0.38 for predicting no change", "work of separation": "an error in a change of 1.04 J/m², against a bar of 0.45 and 0.54 for predicting no change"}}, "known_limit": "Against measurements of liquid metals on crystals with a gap, this method's works of separation did worse than predicting no change. They are those of ideal, clean faces, and can be many times the measured ones, above all on diamond, SiC and nitrides.", "warnings": ["Nothing tests whether the two crystals would react, or whether this interface could be grown. Other faces, endings or oxygen contents can give very different values."], "caution": "Some of these results are doubtful; see the notes after them.", "substrate": {"formula": "MgSb2O6", "space_group": "P4_2/mnm", "lattice_lengths_A": [4.65, 4.65, 9.254], "face": "(100)", "cells_in_the_ending": 1, "outer_planes_before_relaxing": "O₃, MgSb₂ at 0.9 Å, O₃ at 1.8 Å, O₃ at 2.3 Å", "hse06_gap_eV": 3.27, "r2scan_rvv10_gap_without_spin_orbit_coupling_eV": 2.16, "spin_orbit_coupling_included": true, "bare_ionisation_energy_eV": 9.53, "bare_electron_affinity_eV": 6.26}, "film": {"formula": "MoP", "space_group": "P-6m2", "lattice_lengths_A": [3.229, 3.229, 3.18], "face": "(10-10)", "cells_in_the_ending": 1, "outer_planes_before_relaxing": "P, Mo at 0.9 Å, P at 2.8 Å", "note": "The lattice lengths are the unstrained crystal's, and the bare levels the strained film's.", "bare_work_function_eV": 5.44}, "fit": "4 cells of MoP(10-10) on 1 of MgSb₂O₆(100), with [1-213] along [010], in 43.0 Å² and 112 atoms; the film is strained by +3.2% and +1.5% in the plane and −1.5% along its normal", "values": {"electron_barrier_eV": -0.0, "hole_barrier_eV": 3.27, "work_of_separation_J_per_m2": 1.43, "shortest_distance_across_A": 1.57, "interface_dipole_eV": -0.82}, "standard_errors": {"electron_barrier_eV": 0.2, "hole_barrier_eV": 0.2, "interface_dipole_eV": 0.2}, "definitions": {"electron_barrier_eV": "The substrate's conduction edge less the Fermi level.", "hole_barrier_eV": "The Fermi level less the substrate's valence edge.", "work_of_separation_J_per_m2": "The energy to part the interface into two relaxed slabs, with the film still strained.", "shortest_distance_across_A": "The shortest distance between an atom of the substrate and one of the film.", "interface_dipole_eV": "How far joining raises the film's levels against the substrate's, from where a common vacuum level puts them.", "standard_errors": "Rough allowances for tied endings, a field in a slab, charge in r²SCAN's bands or a semimetal's gap on the k-mesh. They aren't statistical, and leave out the method's own error."}, "search": ["the learned potential PET-MAD, with D3's dispersion, relaxed 32 placings, and has a work of separation of 1.82 J/m² for this one", "MgSb₂O₆ ends, before relaxing and in one cell of its face, in O₃, MgSb₂ at 0.9 Å, O₃ at 1.8 Å, O₃ at 2.3 Å", "MoP ends, before relaxing and in one cell of its face, in P, Mo at 0.9 Å, P at 2.8 Å"], "other_endings": [], "bonding": "shortest distance across 1.57 Å (P–O, the film's atom first); contacts within 1.17 times their covalent radii and 0.7 Å of both atoms' shortest: P–O 4.6 per nm² at 1.57–1.61 Å, Mo–O 2.3 per nm² at 2.24 Å, P–Sb 4.6 per nm² at 2.86–2.87 Å", "structure": {"cell_A": [[4.65, 0.0, 0.0], [0.0, 9.254, 0.0], [0.0, 0.0, 44.8]], "symbols": "O O O Mg Sb Sb O O O O O O Mg Sb Sb O O O O O O Mg Sb Sb O O O O O O Mg Sb Sb O O O O O O Mg Sb Sb O O O O O O Mg Sb Sb O O O O O O Mg Sb Sb O O O O O O Mg Sb Sb O O O Mo P Mo P Mo P Mo P Mo P Mo P Mo P Mo P Mo P Mo P Mo P Mo P Mo P Mo P Mo P Mo P Mo P Mo P Mo P Mo P", "substrate_atoms": 72, "positions_from_the_learned_potential_A": [[2.92, 6.29, 6.55], [2.92, 2.96, 6.55], [3.15, 9.25, 6.68], [2.37, 4.63, 7.52], [2.41, 1.56, 7.66], [2.41, 7.7, 7.66], [1.31, 9.25, 8.38], [1.27, 3.02, 8.5], [1.27, 6.24, 8.49], [3.68, 7.7, 9.14], [3.68, 1.56, 9.14], [3.7, 4.63, 9.1], [0.02, 0.0, 10.01], [4.64, 6.17, 9.99], [4.64, 3.08, 9.99], [0.89, 4.63, 10.86], [0.94, 1.59, 10.9], [0.94, 7.67, 10.9], [3.26, 6.21, 11.41], [3.26, 3.04, 11.41], [3.22, 0.0, 11.45], [2.33, 4.63, 12.33], [2.33, 1.55, 12.33], [2.33, 7.7, 12.33], [1.44, 0.0, 13.22], [1.4, 3.04, 13.25], [1.4, 6.21, 13.25], [3.73, 7.67, 13.73], [3.73, 1.59, 13.73], [3.76, 4.63, 13.77], [0.0, 0.0, 14.65], [0.0, 6.18, 14.65], [0.0, 3.08, 14.65], [0.89, 4.63, 15.54], [0.92, 1.59, 15.58], [0.92, 7.67, 15.58], [3.25, 6.21, 16.06], [3.25, 3.04, 16.06], [3.21, 0.0, 16.09], [2.33, 4.63, 16.98], [2.33, 1.55, 16.98], [2.33, 7.7, 16.98], [1.44, 0.0, 17.87], [1.4, 3.04, 17.9], [1.4, 6.21, 17.9], [3.73, 7.67, 18.38], [3.73, 1.59, 18.38], [3.76, 4.63, 18.42], [0.0, 0.0, 19.3], [0.0, 6.18, 19.3], [0.0, 3.08, 19.3], [0.88, 4.63, 20.23], [0.92, 1.6, 20.25], [0.91, 7.67, 20.23], [3.26, 6.2, 20.76], [3.28, 3.06, 20.79], [3.22, 9.25, 20.73], [2.3, 4.64, 21.7], [2.34, 1.55, 21.62], [2.32, 7.7, 21.6], [1.42, 9.25, 22.45], [1.43, 3.0, 22.66], [1.36, 6.26, 22.6], [3.65, 7.75, 23.07], [3.68, 1.48, 23.1], [3.76, 4.71, 23.23], [0.1, 9.19, 23.84], [4.62, 6.32, 24.03], [4.6, 3.01, 24.01], [1.14, 4.93, 25.04], [1.11, 1.08, 25.06], [0.96, 7.68, 25.04], [1.12, 2.84, 38.25], [1.12, 5.15, 37.63], [4.61, 3.99, 35.72], [4.61, 6.31, 34.82], [1.12, 2.84, 32.97], [1.12, 5.15, 32.06], [4.61, 4.0, 30.25], [4.63, 6.34, 29.3], [3.46, 5.12, 27.62], [1.15, 5.09, 26.66], [1.12, 7.46, 38.25], [1.12, 0.52, 37.63], [4.61, 8.62, 35.72], [4.61, 1.68, 34.82], [1.12, 7.47, 32.97], [1.12, 0.52, 32.06], [4.6, 8.61, 30.2], [4.58, 1.67, 29.36], [3.46, 0.51, 27.54], [1.16, 0.69, 26.59], [3.45, 5.15, 38.25], [3.45, 7.46, 37.63], [2.28, 6.31, 35.72], [2.28, 8.62, 34.82], [3.45, 5.15, 32.97], [3.45, 7.46, 32.06], [2.29, 6.33, 30.22], [2.27, 8.6, 29.27], [1.08, 7.49, 27.36], [3.39, 7.31, 26.41], [3.45, 0.52, 38.25], [3.45, 2.84, 37.63], [2.28, 1.68, 35.72], [2.28, 3.99, 34.82], [3.45, 0.52, 32.97], [3.45, 2.84, 32.06], [2.28, 1.67, 30.24], [2.31, 4.01, 29.41], [1.13, 2.88, 27.68], [3.45, 2.83, 26.65]], "relaxed_positions_A": [[2.92, 6.29, 6.55], [2.92, 2.96, 6.55], [3.15, 9.25, 6.68], [2.37, 4.63, 7.52], [2.41, 1.56, 7.66], [2.41, 7.7, 7.66], [1.31, 9.25, 8.38], [1.27, 3.02, 8.5], [1.27, 6.24, 8.49], [3.68, 7.7, 9.14], [3.68, 1.56, 9.14], [3.7, 4.63, 9.1], [0.02, 0.0, 10.01], [4.64, 6.17, 9.99], [4.64, 3.08, 9.99], [0.89, 4.63, 10.86], [0.94, 1.59, 10.9], [0.94, 7.67, 10.9], [3.26, 6.21, 11.41], [3.26, 3.04, 11.41], [3.22, 0.0, 11.45], [2.33, 4.63, 12.33], [2.33, 1.55, 12.33], [2.33, 7.7, 12.33], [1.44, 0.0, 13.22], [1.4, 3.04, 13.25], [1.4, 6.21, 13.25], [3.73, 7.67, 13.73], [3.73, 1.59, 13.73], [3.76, 4.63, 13.77], [0.0, 0.0, 14.65], [0.0, 6.18, 14.65], [0.0, 3.08, 14.65], [0.89, 4.63, 15.54], [0.92, 1.59, 15.58], [0.92, 7.67, 15.58], [3.25, 6.21, 16.06], [3.25, 3.04, 16.06], [3.21, 0.0, 16.09], [2.33, 4.63, 16.98], [2.33, 1.55, 16.98], [2.33, 7.7, 16.98], [1.44, 0.0, 17.87], [1.4, 3.04, 17.9], [1.4, 6.21, 17.9], [3.73, 7.67, 18.38], [3.73, 1.59, 18.38], [3.76, 4.63, 18.42], [0.0, 0.0, 19.3], [0.0, 6.18, 19.3], [0.0, 3.08, 19.3], [0.89, 4.63, 20.2], [0.93, 1.6, 20.22], [0.92, 7.66, 20.21], [3.25, 6.2, 20.72], [3.27, 3.05, 20.75], [3.2, 9.24, 20.7], [2.31, 4.64, 21.7], [2.34, 1.54, 21.61], [2.31, 7.7, 21.61], [1.41, 9.25, 22.44], [1.45, 3.0, 22.62], [1.37, 6.27, 22.61], [3.69, 7.75, 23.02], [3.7, 1.48, 23.06], [3.81, 4.69, 23.16], [0.08, 9.19, 23.86], [4.6, 6.32, 24.05], [4.61, 3.02, 23.99], [1.19, 4.92, 25.01], [1.17, 1.06, 25.03], [1.01, 7.68, 25.05], [1.16, 2.85, 38.25], [1.16, 5.16, 37.63], [4.65, 4.0, 35.72], [4.65, 6.32, 34.83], [1.16, 2.85, 32.98], [1.16, 5.16, 32.07], [4.66, 4.01, 30.25], [4.67, 6.35, 29.28], [3.5, 5.11, 27.56], [1.2, 5.07, 26.62], [1.16, 7.47, 38.25], [1.16, 0.53, 37.63], [4.65, 8.63, 35.72], [4.65, 1.69, 34.83], [1.16, 7.48, 32.98], [1.16, 0.53, 32.07], [4.65, 8.62, 30.2], [4.61, 1.67, 29.37], [3.48, 0.54, 27.49], [1.2, 0.7, 26.56], [3.49, 5.16, 38.25], [3.49, 7.47, 37.63], [2.33, 6.32, 35.72], [2.32, 8.63, 34.83], [3.49, 5.16, 32.98], [3.49, 7.47, 32.07], [2.32, 6.33, 30.22], [2.3, 8.61, 29.25], [1.13, 7.5, 27.28], [3.43, 7.43, 26.42], [3.49, 0.53, 38.25], [3.49, 2.85, 37.63], [2.33, 1.69, 35.72], [2.32, 4.0, 34.83], [3.49, 0.53, 32.98], [3.49, 2.85, 32.07], [2.31, 1.68, 30.24], [2.36, 4.02, 29.41], [1.17, 2.88, 27.66], [3.48, 2.86, 26.63]], "largest_force_eV_per_A": 0.059}, "notes_on_the_results": {"warnings": ["The Fermi level has reached r²SCAN's own conduction band, whose carriers hold it back, so the barriers are less sure. The edges are read just behind the relaxed atoms.", "A negative barrier's size isn't reliable, since the edges were corrected after the charge had settled, and the k-mesh misses the band's extremum. It means that there is little or no barrier, and that the other is about the gap."]}, "run_times": ["structure search with the learned potential PET-MAD and D3 (112 atoms): 330 s on 16 vCPUs (AMD EPYC).", "r²SCAN+rVV10 potentials and edges of a bulk crystal in our DFT code (18 atoms): 7 s on 16 vCPUs (AMD EPYC).", "HSE06 band edges of a bulk crystal in our DFT code (18 atoms): 8 s on 16 vCPUs (AMD EPYC).", "r²SCAN+rVV10 relaxation of a slab in our DFT code, 3 runs (40 to 112 atoms): 60 to 357 s each on 16 vCPUs (AMD EPYC, Intel Xeon).", "r²SCAN+rVV10 single point of a slab in our DFT code, 3 runs (40 to 112 atoms): 33 to 373 s each on 16 vCPUs (AMD EPYC, Intel Xeon)."]}